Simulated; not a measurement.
{"material": "Cmcm VB(010) on I4/mmm Rb₂CaH₄(001)", "family": "metals on semiconductors and insulators", "design": {"substrate": "Rb2CaH4", "film": "VB", "fit": 1}, "method": "One abrupt interface between two stoichiometric slabs in vacuum, at 0 K, with the film strained to the substrate. Indices are on the axes of each space group's standard setting. Each crystal was relaxed beforehand in r²SCAN+rVV10 in VASP. The learned potential PET-MAD ranked its faces and endings, and with D3 chose the arrangement, and but for magnetic metals and some other magnets set the film's thinning and inner displacements and each slab's far face, which DFT holds as they are. r²SCAN+rVV10 in our DFT code (PAW, 480 eV, dipole correction) relaxed up to 6 Å on each side of the interface, and the same atoms of each slab alone, for up to three pairs of endings. The values are those of the pair with the highest work of separation less the cost of its two cuts, which is the potential's less what the bare slabs gain in DFT. Band edges are those of the unstrained bulk crystals in HSE06, plus any spin–orbit shift from r²SCAN in VASP, lined up by the atoms' potentials in each slab's middle, and followed to the interface along any field there.", "check_against_measurements": {"summary": "The barriers were compared with published measurements on 249 pairs, whatever face was measured and with a pair's two barriers related by its measured gap, and were 0.45 eV off for electrons and 0.53 for holes (root mean square), with the largest misses on wide gaps. Their differences between two substrates under one metal beat predicting none, though for electrons only narrowly without the gaps of over 5 eV, but those between two metals on one substrate didn't: they were 0.44 eV off against 0.38, though 70% of those measured at 0.2 eV or more had the right sign. The works were compared with those of 62 pairs, mostly from liquid drops on ceramics or glass and then raised by 28% (the median by which the solid metals' calculated surface energies exceed their liquids' measured surface tensions), and were 0.76 J/m² too high on average, most of all on nitrides, SiC and diamond, and their differences were worse than predicting none (1.04 against 0.54 J/m²). The dipole is unchecked. Where two metals' barriers were calculated to differ by 0.65 eV or more, the measured difference was typically a third of that, so a ranking of metals is the calculation's, and may not hold in real contacts. The 25 electron barriers that were calculated at 0.6 eV or less, with 1.5 eV or more for holes, were 0.5 eV too low on average. About a fifth of the library was added after this comparison: most of its magnets, ordered alloys and semimetals, every crystal of over 24 atoms, and those with Pr, Nd or a noble gas. Eleven electron barriers with those metals, seven of them Cr's, were then 0.77 eV off, or 0.43 without Cr on BN, which was 2.2 eV too low. Three more were stopped unfinished.", "properties": {"electron barrier": {"bar": "missed, with an error in a change of substrate of 0.63 eV, against a bar of 0.40 and 1.31 for predicting no change", "least_change_taken_as_resolved": "0.65 eV"}, "hole barrier": {"bar": "missed, with an error in a change of substrate of 0.80 eV, against a bar of 0.40 and 1.71 for predicting no change", "least_change_taken_as_resolved": "0.8 eV"}}, "failed": {"a barrier's change between two metals on one substrate": "an error of 0.44 eV, against a bar of 0.40 and 0.38 for predicting no change", "work of separation": "an error in a change of 1.04 J/m², against a bar of 0.45 and 0.54 for predicting no change"}}, "known_limit": "Against measurements of liquid metals on crystals with a gap, this method's works of separation did worse than predicting no change. They are those of ideal, clean faces, and can be many times the measured ones, above all on diamond, SiC and nitrides. Our DFT code often warns that a k-mesh, which is shifted off Γ, lacks the crystal's symmetry. For 107 bulk crystals with that warning, the HSE06 gaps were within 0.1 eV of VASP's. Its effect on the slabs is untested.", "warnings": ["Nothing tests how far the two crystals would react in time, or whether this interface could be grown. Other faces, endings or oxygen contents can give very different values."], "caution": "Some of these results are doubtful; see the notes after them.", "substrate": {"formula": "Rb2CaH4", "space_group": "I4/mmm", "lattice_lengths_A": [4.459, 4.459, 14.713], "face": "(001)", "cells_in_the_ending": 1, "outer_planes_before_relaxing": "RbH, CaH₂ at 2.3 Å", "on_the_relaxed_bare_face": "each element's outermost atom lies at a depth of 0.0 Å for H, 0.1 Å for Rb and 2.3 Å for Ca", "hse06_gap_eV": 4.43, "r2scan_rvv10_gap_without_spin_orbit_coupling_eV": 3.72, "spin_orbit_coupling_included": true, "bare_ionisation_energy_eV": 4.67, "bare_electron_affinity_eV": 0.24}, "film": {"formula": "VB", "space_group": "Cmcm", "lattice_lengths_A": [3.031, 7.999, 2.955], "face": "(010)", "cells_in_the_ending": 1, "outer_planes_before_relaxing": "V, B at 0.7 Å, B at 1.7 Å, V at 2.4 Å", "on_the_relaxed_bare_face": "each element's outermost atom lies at a depth of 0.0 Å for V and 0.6 Å for B", "note": "The lattice lengths are the unstrained crystal's, and the bare levels the strained film's.", "bare_work_function_eV": 4.05}, "fit": "9 cells of VB(010) on 4 of Rb₂CaH₄(001), with [100] along [010], in 79.5 Å² and 192 atoms; the film is strained by +0.6% and −1.9% in the plane and +0.3% along its normal", "values": {"electron_barrier_eV": 0.63, "hole_barrier_eV": 3.8, "work_of_separation_J_per_m2": 0.79, "shortest_distance_across_A": 1.88, "interface_dipole_eV": 3.18}, "standard_errors": {}, "definitions": {"electron_barrier_eV": "The substrate's conduction edge less the Fermi level.", "hole_barrier_eV": "The Fermi level less the substrate's valence edge.", "work_of_separation_J_per_m2": "The energy to part the interface into two relaxed slabs, with the film still strained.", "shortest_distance_across_A": "The shortest distance between an atom of the substrate and one of the film.", "interface_dipole_eV": "How far joining raises the film's levels against the substrate's, from where a common vacuum level puts them."}, "search": ["the learned potential PET-MAD, with D3's dispersion, relaxed 32 placings of 2 pairs of endings, and has a work of separation of 0.93 J/m² for this one", "Rb₂CaH₄ ends, before relaxing and in one cell of its face, in RbH, CaH₂ at 2.3 Å", "VB ends, before relaxing and in one cell of its face, in V, B at 0.7 Å, B at 1.7 Å, V at 2.4 Å"], "other_endings": ["in the same DFT with VB ending in B, V at 0.7 Å, V at 2.3 Å, B at 3.0 Å, which ranks 0.73 J/m² behind: electron barrier 3.55 eV, hole barrier 0.88 eV, dipole +1.56 eV and work of separation 0.34 J/m², with a bare work function of 5.34 eV for VB and B–H nearest across (its joined cell's furthest atom, of V, moved 0.18 Å)"], "bonding": "shortest distance across 1.88 Å (V–H, the film's atom first); contacts within 1.17 times their covalent radii and 0.7 Å of both atoms' shortest: V–H 7.5 per nm² at 1.88–1.95 Å, V–Rb 5.0 per nm² at 2.94–3.47 Å, B–Rb 2.5 per nm² at 3.34 Å", "structure": {"cell_A": [[8.918, 0.0, 0.0], [0.0, 8.918, 0.0], [0.0, 0.0, 46.08]], "symbols": "H Rb Ca H H Rb H H Rb Ca H H Rb H H Rb Ca H H Rb H H Rb Ca H H Rb H H Rb Ca H H Rb H H Rb Ca H H Rb H H Rb Ca H H Rb H H Rb Ca H H Rb H H Rb Ca H H Rb H H Rb Ca H H Rb H H Rb Ca H H Rb H H Rb Ca H H Rb H V B B V V B B V V B B V V B B V V B B V V B B V V B B V V B B V V B B V V B B V V B B V V B B V V B B V V B B V V B B V V B B V V B B V V B B V V B B V V B B V V B B V V B B V V B B V V B B V V B B V V B B V V B B V", "substrate_atoms": 84, "positions_from_the_learned_potential_A": [[0.0, 8.91, 7.13], [2.23, 2.22, 7.22], [4.46, 4.46, 9.42], [2.23, 4.46, 9.44], [4.46, 2.23, 9.44], [2.23, 2.23, 11.59], [4.46, 4.46, 11.72], [2.23, 2.23, 14.47], [0.0, 0.0, 14.59], [2.23, 2.23, 16.77], [4.46, 2.23, 16.77], [2.23, 4.46, 16.77], [4.46, 4.46, 18.95], [2.23, 2.23, 19.07], [0.0, 0.0, 21.82], [2.23, 2.23, 21.95], [8.91, 8.9, 24.13], [2.23, 0.04, 24.14], [8.91, 2.23, 24.21], [2.16, 2.2, 26.08], [4.42, 5.24, 27.28], [0.0, 4.45, 7.13], [2.23, 6.68, 7.22], [4.46, 0.0, 9.42], [2.23, 0.0, 9.44], [4.46, 6.69, 9.44], [2.23, 6.69, 11.59], [4.46, 8.92, 11.72], [2.23, 6.69, 14.47], [0.0, 4.46, 14.59], [2.23, 6.69, 16.77], [4.46, 6.69, 16.77], [2.23, 8.92, 16.77], [4.46, 8.92, 18.95], [2.23, 6.69, 19.07], [0.0, 4.46, 21.82], [2.23, 6.69, 21.95], [8.91, 4.49, 24.15], [2.23, 4.43, 24.16], [8.9, 6.69, 24.01], [2.14, 6.71, 25.98], [4.42, 8.31, 27.26], [4.46, 8.91, 7.13], [6.69, 2.22, 7.22], [8.92, 4.46, 9.42], [6.69, 4.46, 9.44], [0.0, 2.23, 9.44], [6.69, 2.23, 11.59], [8.92, 4.46, 11.72], [6.69, 2.23, 14.47], [4.46, 0.0, 14.59], [6.69, 2.23, 16.77], [8.92, 2.23, 16.77], [6.69, 4.46, 16.77], [8.92, 4.46, 18.95], [6.69, 2.23, 19.07], [4.46, 0.0, 21.82], [6.69, 2.23, 21.95], [4.45, 8.91, 24.03], [6.66, 0.04, 24.13], [4.44, 2.23, 24.24], [6.74, 2.18, 26.06], [8.9, 4.96, 26.7], [4.46, 4.45, 7.13], [6.69, 6.68, 7.22], [8.92, 0.0, 9.42], [6.69, 0.0, 9.44], [0.0, 6.69, 9.44], [6.69, 6.69, 11.59], [8.92, 8.92, 11.72], [6.69, 6.69, 14.47], [4.46, 4.46, 14.59], [6.69, 6.69, 16.77], [8.92, 6.69, 16.77], [6.69, 8.92, 16.77], [8.92, 8.92, 18.95], [6.69, 6.69, 19.07], [4.46, 4.46, 21.82], [6.69, 6.69, 21.95], [4.45, 4.47, 24.04], [6.66, 4.42, 24.16], [4.44, 6.69, 24.07], [6.73, 6.7, 25.97], [8.89, 8.55, 26.68], [8.88, 3.81, 38.95], [1.44, 5.29, 38.37], [1.44, 3.81, 37.37], [2.93, 5.29, 36.68], [1.44, 3.81, 35.04], [8.88, 5.29, 34.37], [8.88, 3.81, 33.37], [1.44, 5.3, 32.67], [8.88, 3.82, 31.03], [1.45, 5.3, 30.29], [1.47, 3.8, 29.32], [3.06, 5.23, 28.71], [2.93, 3.81, 38.95], [4.42, 5.29, 38.37], [4.42, 3.81, 37.37], [5.9, 5.29, 36.68], [4.42, 3.81, 35.04], [2.93, 5.29, 34.37], [2.93, 3.81, 33.37], [4.42, 5.3, 32.7], [2.91, 3.82, 31.08], [4.42, 5.3, 30.43], [4.42, 3.78, 29.48], [5.77, 5.23, 28.71], [5.9, 3.81, 38.95], [7.39, 5.29, 38.37], [7.39, 3.81, 37.37], [8.88, 5.29, 36.68], [7.39, 3.81, 35.04], [5.9, 5.29, 34.37], [5.9, 3.81, 33.37], [7.4, 5.3, 32.67], [5.93, 3.82, 31.08], [7.39, 5.3, 30.28], [7.37, 3.8, 29.32], [8.88, 5.25, 28.62], [8.88, 0.83, 38.95], [1.44, 2.32, 38.37], [1.44, 0.83, 37.37], [2.93, 2.32, 36.68], [1.44, 0.84, 35.04], [8.88, 2.32, 34.37], [8.88, 0.83, 33.37], [1.44, 2.32, 32.69], [8.88, 0.82, 31.02], [1.45, 2.32, 30.39], [1.47, 0.84, 29.32], [2.98, 2.33, 28.86], [2.93, 0.83, 38.95], [4.42, 2.32, 38.37], [4.42, 0.83, 37.37], [5.9, 2.32, 36.68], [4.42, 0.84, 35.04], [2.93, 2.32, 34.37], [2.93, 0.83, 33.37], [4.42, 2.32, 32.72], [2.91, 0.82, 31.07], [4.42, 2.32, 30.48], [4.42, 0.86, 29.47], [5.85, 2.33, 28.86], [5.9, 0.83, 38.95], [7.39, 2.32, 38.37], [7.39, 0.83, 37.37], [8.88, 2.32, 36.68], [7.39, 0.84, 35.04], [5.9, 2.32, 34.37], [5.9, 0.83, 33.37], [7.4, 2.32, 32.69], [5.92, 0.82, 31.07], [7.39, 2.32, 30.39], [7.37, 0.84, 29.32], [8.88, 2.32, 28.82], [8.88, 6.78, 38.95], [1.44, 8.26, 38.37], [1.44, 6.78, 37.37], [2.93, 8.27, 36.68], [1.44, 6.78, 35.04], [8.88, 8.27, 34.37], [8.88, 6.78, 33.37], [1.44, 8.26, 32.67], [8.88, 6.78, 30.97], [1.45, 8.26, 30.28], [1.48, 6.78, 29.25], [3.06, 8.32, 28.71], [2.93, 6.78, 38.95], [4.42, 8.26, 38.37], [4.42, 6.78, 37.37], [5.9, 8.27, 36.68], [4.42, 6.78, 35.04], [2.93, 8.27, 34.37], [2.93, 6.78, 33.37], [4.42, 8.26, 32.7], [2.91, 6.78, 31.04], [4.42, 8.27, 30.42], [4.42, 6.78, 29.44], [5.78, 8.32, 28.71], [5.9, 6.78, 38.95], [7.39, 8.26, 38.37], [7.39, 6.78, 37.37], [8.88, 8.27, 36.68], [7.39, 6.78, 35.04], [5.9, 8.27, 34.37], [5.9, 6.78, 33.37], [7.4, 8.26, 32.67], [5.93, 6.78, 31.04], [7.39, 8.26, 30.28], [7.36, 6.78, 29.24], [8.88, 8.31, 28.6]], "relaxed_positions_A": [[0.0, 8.91, 7.13], [2.23, 2.22, 7.22], [4.46, 4.46, 9.42], [2.23, 4.46, 9.44], [4.46, 2.23, 9.44], [2.23, 2.23, 11.59], [4.46, 4.46, 11.72], [2.23, 2.23, 14.47], [0.0, 0.0, 14.59], [2.23, 2.23, 16.77], [4.46, 2.23, 16.77], [2.23, 4.46, 16.77], [4.46, 4.46, 18.95], [2.23, 2.23, 19.07], [0.0, 0.0, 21.82], [2.23, 2.23, 21.95], [8.92, 8.9, 24.12], [2.23, 0.03, 24.04], [8.92, 2.24, 24.06], [2.03, 2.23, 26.04], [4.43, 5.31, 27.34], [0.0, 4.45, 7.13], [2.23, 6.68, 7.22], [4.46, 0.0, 9.42], [2.23, 0.0, 9.44], [4.46, 6.69, 9.44], [2.23, 6.69, 11.59], [4.46, 8.92, 11.72], [2.23, 6.69, 14.47], [0.0, 4.46, 14.59], [2.23, 6.69, 16.77], [4.46, 6.69, 16.77], [2.23, 8.92, 16.77], [4.46, 8.92, 18.95], [2.23, 6.69, 19.07], [0.0, 4.46, 21.82], [2.23, 6.69, 21.95], [8.92, 4.49, 24.12], [2.23, 4.44, 24.05], [8.92, 6.69, 23.92], [2.14, 6.7, 25.93], [4.43, 8.16, 27.33], [4.46, 8.91, 7.13], [6.69, 2.22, 7.22], [8.92, 4.46, 9.42], [6.69, 4.46, 9.44], [0.0, 2.23, 9.44], [6.69, 2.23, 11.59], [8.92, 4.46, 11.72], [6.69, 2.23, 14.47], [4.46, 0.0, 14.59], [6.69, 2.23, 16.77], [8.92, 2.23, 16.77], [6.69, 4.46, 16.77], [8.92, 4.46, 18.95], [6.69, 2.23, 19.07], [4.46, 0.0, 21.82], [6.69, 2.23, 21.95], [4.46, 8.93, 24.11], [6.68, 0.03, 24.04], [4.46, 2.23, 24.07], [6.89, 2.24, 26.04], [8.9, 4.91, 26.58], [4.46, 4.45, 7.13], [6.69, 6.68, 7.22], [8.92, 0.0, 9.42], [6.69, 0.0, 9.44], [0.0, 6.69, 9.44], [6.69, 6.69, 11.59], [8.92, 8.92, 11.72], [6.69, 6.69, 14.47], [4.46, 4.46, 14.59], [6.69, 6.69, 16.77], [8.92, 6.69, 16.77], [6.69, 8.92, 16.77], [8.92, 8.92, 18.95], [6.69, 6.69, 19.07], [4.46, 4.46, 21.82], [6.69, 6.69, 21.95], [4.46, 4.45, 24.11], [6.68, 4.44, 24.04], [4.46, 6.69, 24.04], [6.76, 6.7, 25.93], [8.91, 8.52, 26.57], [8.89, 3.76, 38.95], [1.46, 5.24, 38.37], [1.46, 3.76, 37.37], [2.95, 5.24, 36.67], [1.46, 3.76, 35.04], [8.89, 5.24, 34.36], [8.89, 3.76, 33.36], [1.46, 5.25, 32.66], [8.89, 3.77, 31.02], [1.46, 5.25, 30.24], [1.5, 3.75, 29.33], [3.12, 5.23, 28.68], [2.95, 3.76, 38.95], [4.44, 5.24, 38.37], [4.44, 3.76, 37.37], [5.92, 5.24, 36.67], [4.44, 3.76, 35.04], [2.95, 5.24, 34.36], [2.95, 3.76, 33.36], [4.44, 5.25, 32.7], [2.93, 3.77, 31.06], [4.44, 5.25, 30.43], [4.44, 3.75, 29.48], [5.75, 5.23, 28.68], [5.92, 3.76, 38.95], [7.41, 5.24, 38.37], [7.41, 3.76, 37.37], [8.9, 5.24, 36.67], [7.41, 3.76, 35.04], [5.92, 5.24, 34.36], [5.92, 3.76, 33.36], [7.41, 5.25, 32.66], [5.94, 3.77, 31.05], [7.41, 5.25, 30.24], [7.38, 3.75, 29.33], [8.9, 5.08, 28.52], [8.89, 0.78, 38.95], [1.46, 2.27, 38.37], [1.46, 0.78, 37.37], [2.95, 2.27, 36.67], [1.46, 0.79, 35.04], [8.89, 2.27, 34.36], [8.89, 0.78, 33.36], [1.46, 2.27, 32.69], [8.89, 0.78, 31.01], [1.47, 2.27, 30.38], [1.5, 0.8, 29.33], [2.99, 2.27, 28.82], [2.95, 0.78, 38.95], [4.44, 2.27, 38.37], [4.44, 0.78, 37.37], [5.92, 2.27, 36.67], [4.44, 0.79, 35.04], [2.95, 2.27, 34.36], [2.95, 0.78, 33.36], [4.44, 2.27, 32.71], [2.93, 0.77, 31.05], [4.44, 2.27, 30.45], [4.44, 0.79, 29.47], [5.88, 2.27, 28.82], [5.92, 0.78, 38.95], [7.41, 2.27, 38.37], [7.41, 0.78, 37.37], [8.9, 2.27, 36.67], [7.41, 0.79, 35.04], [5.92, 2.27, 34.36], [5.92, 0.78, 33.36], [7.41, 2.27, 32.69], [5.94, 0.77, 31.05], [7.4, 2.27, 30.38], [7.38, 0.8, 29.32], [8.9, 2.27, 28.83], [8.89, 6.73, 38.95], [1.46, 8.21, 38.37], [1.46, 6.73, 37.37], [2.95, 8.22, 36.67], [1.46, 6.73, 35.04], [8.89, 8.22, 34.36], [8.89, 6.73, 33.36], [1.46, 8.21, 32.66], [8.89, 6.73, 30.91], [1.46, 8.21, 30.24], [1.5, 6.73, 29.21], [3.12, 8.23, 28.68], [2.95, 6.73, 38.95], [4.44, 8.21, 38.37], [4.44, 6.73, 37.37], [5.92, 8.22, 36.67], [4.44, 6.73, 35.04], [2.95, 8.22, 34.36], [2.95, 6.73, 33.36], [4.44, 8.21, 32.7], [2.91, 6.73, 31.03], [4.44, 8.21, 30.43], [4.44, 6.73, 29.49], [5.75, 8.23, 28.67], [5.92, 6.73, 38.95], [7.41, 8.21, 38.37], [7.41, 6.73, 37.37], [8.9, 8.22, 36.67], [7.41, 6.73, 35.04], [5.92, 8.22, 34.36], [5.92, 6.73, 33.36], [7.41, 8.21, 32.66], [5.96, 6.73, 31.03], [7.41, 8.21, 30.23], [7.38, 6.73, 29.21], [8.9, 8.37, 28.52]], "largest_force_eV_per_A": 0.059}, "notes_on_the_results": {"warnings": ["The joined cell has rearranged, moving an atom of H in Rb₂CaH₄ by 1.2 Å, and another search could end elsewhere.", "The crystals have begun to react or mix, and the values include that. These atoms have lost at least half of their shortest bonds to their own crystal, and are bonded to the other: 2 H of Rb₂CaH₄ (from Ca to V)."]}, "run_times": ["structure search with the learned potential PET-MAD and D3 (192 atoms): 235 s on 16 vCPUs (AMD EPYC).", "r²SCAN+rVV10 potentials and edges of a bulk crystal in our DFT code (7 atoms): 9 s on 16 vCPUs (AMD EPYC).", "HSE06 band edges of a bulk crystal in our DFT code (7 atoms): 9 s on 16 vCPUs (Intel Xeon).", "r²SCAN+rVV10 relaxation of a slab in our DFT code, 5 runs (84 to 192 atoms): 27 to 1,402 s each on 16 vCPUs (AMD EPYC, Intel Xeon).", "r²SCAN+rVV10 single point of a slab in our DFT code, 5 runs (84 to 192 atoms): 32 to 510 s each on 16 vCPUs (AMD EPYC, Intel Xeon)."]}